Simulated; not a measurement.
{"material": "P6₃/mmc Dy(10-11) on R-3m CaGa₂As₂(11-20)", "family": "metals on semiconductors and insulators", "design": {"substrate": "CaGa2As2", "film": "Dy", "fit": 1}, "method": "One abrupt interface between two stoichiometric slabs in vacuum, at 0 K, with the film strained to the substrate. Indices are on the axes of each space group's standard setting. Each crystal was relaxed beforehand in r²SCAN+rVV10 in VASP. The learned potential PET-MAD ranked its faces and endings, and with D3 chose the arrangement, and but for magnetic metals and some other magnets set the film's thinning and inner displacements and each slab's far face, which DFT holds as they are. r²SCAN+rVV10 in our DFT code (PAW, 480 eV, dipole correction) relaxed up to 6 Å on each side of the interface, and the same atoms of each slab alone, for up to three pairs of endings. The values are those of the pair with the highest work of separation less the cost of its two cuts, which is the potential's less what the bare slabs gain in DFT. Band edges are those of the unstrained bulk crystals in HSE06, plus any spin–orbit shift from r²SCAN in VASP, lined up by the atoms' potentials in each slab's middle, and followed to the interface along any field there.", "check_against_measurements": {"summary": "The barriers were compared with published measurements on 249 pairs, whatever face was measured and with a pair's two barriers related by its measured gap, and were 0.45 eV off for electrons and 0.53 for holes (root mean square), with the largest misses on wide gaps. Their differences between two substrates under one metal beat predicting none, though for electrons only narrowly without the gaps of over 5 eV, but those between two metals on one substrate didn't: they were 0.44 eV off against 0.38, though 70% of those measured at 0.2 eV or more had the right sign. The works were compared with those of 62 pairs, mostly from liquid drops on ceramics or glass and then raised by 28% (the median by which the solid metals' calculated surface energies exceed their liquids' measured surface tensions), and were 0.76 J/m² too high on average, most of all on nitrides, SiC and diamond, and their differences were worse than predicting none (1.04 against 0.54 J/m²). The dipole is unchecked. Where two metals' barriers were calculated to differ by 0.65 eV or more, the measured difference was typically a third of that, so a ranking of metals is the calculation's, and may not hold in real contacts. The 25 electron barriers that were calculated at 0.6 eV or less, with 1.5 eV or more for holes, were 0.5 eV too low on average. About a fifth of the library was added after this comparison: most of its magnets, ordered alloys and semimetals, every crystal of over 24 atoms, and those with Pr, Nd or a noble gas. Eleven electron barriers with those metals, seven of them Cr's, were then 0.77 eV off, or 0.43 without Cr on BN, which was 2.2 eV too low. Three more were stopped unfinished.", "properties": {"electron barrier": {"bar": "missed, with an error in a change of substrate of 0.63 eV, against a bar of 0.40 and 1.31 for predicting no change", "least_change_taken_as_resolved": "0.65 eV"}, "hole barrier": {"bar": "missed, with an error in a change of substrate of 0.80 eV, against a bar of 0.40 and 1.71 for predicting no change", "least_change_taken_as_resolved": "0.8 eV"}}, "failed": {"a barrier's change between two metals on one substrate": "an error of 0.44 eV, against a bar of 0.40 and 0.38 for predicting no change", "work of separation": "an error in a change of 1.04 J/m², against a bar of 0.45 and 0.54 for predicting no change"}}, "known_limit": "Against measurements of liquid metals on crystals with a gap, this method's works of separation did worse than predicting no change. They are those of ideal, clean faces, and can be many times the measured ones, above all on diamond, SiC and nitrides. Where our DFT code holds a lanthanide's 4f shell in the core, it uses pslibrary's PAW files with an added f projector. That projector was set by agreement with VASP, so a repeat in VASP isn't wholly independent. Our DFT code often warns that a k-mesh, which is shifted off Γ, lacks the crystal's symmetry. For 107 bulk crystals with that warning, the HSE06 gaps were within 0.1 eV of VASP's. Its effect on the slabs is untested.", "warnings": ["The 4f electrons of Dy are held in the core, as for a trivalent atom, by pslibrary's PAW files with an added f projector that was set by agreement with VASP.", "Nothing tests how far the two crystals would react in time, or whether this interface could be grown. Other faces, endings or oxygen contents can give very different values."], "caution": "Some of these results are doubtful; see the notes after them.", "substrate": {"formula": "CaGa2As2", "space_group": "R-3m", "lattice_lengths_A": [3.976, 3.976, 24.89], "face": "(11-20)", "cells_in_the_ending": 1, "outer_planes_before_relaxing": "CaGa₂As₂, CaGa₂As₂ at 2.0 Å", "on_the_relaxed_bare_face": "each element's outermost atom lies at a depth of 0.0 Å for As, 0.2 Å for Ca and 0.5 Å for Ga", "hse06_gap_eV": 0.4, "r2scan_rvv10_gap_without_spin_orbit_coupling_eV": 0.18, "spin_orbit_coupling_included": true, "bare_ionisation_energy_eV": 3.33, "bare_electron_affinity_eV": 2.92}, "film": {"formula": "Dy", "space_group": "P6_3/mmc", "lattice_lengths_A": [3.62, 3.62, 5.563], "face": "(10-11)", "cells_in_the_ending": 1, "outer_planes_before_relaxing": "Dy, Dy at 0.5 Å, Dy at 2.7 Å", "note": "The lattice lengths are the unstrained crystal's, and the bare levels the strained film's.", "bare_work_function_eV": 3.29}, "fit": "5 cells of Dy(10-11) on 2 of CaGa₂As₂(11-20), with [01-1-1] along [1-10-1], in 114.3 Å² and 170 atoms; the film is strained by +2.8% and −3.8% in the plane and +0.3% along its normal", "values": {"electron_barrier_eV": 0.71, "hole_barrier_eV": -0.31, "work_of_separation_J_per_m2": 2.24, "shortest_distance_across_A": 2.83, "interface_dipole_eV": -0.35}, "standard_errors": {"electron_barrier_eV": 0.31, "hole_barrier_eV": 0.31, "interface_dipole_eV": 0.31}, "definitions": {"electron_barrier_eV": "The substrate's conduction edge less the Fermi level.", "hole_barrier_eV": "The Fermi level less the substrate's valence edge.", "work_of_separation_J_per_m2": "The energy to part the interface into two relaxed slabs, with the film still strained.", "shortest_distance_across_A": "The shortest distance between an atom of the substrate and one of the film.", "interface_dipole_eV": "How far joining raises the film's levels against the substrate's, from where a common vacuum level puts them.", "standard_errors": "Rough allowances for tied endings, a field in a slab, charge in r²SCAN's bands or a semimetal's gap on the k-mesh. They aren't statistical, and leave out the method's own error."}, "search": ["the learned potential PET-MAD, with D3's dispersion, relaxed 32 placings, and has a work of separation of 2.29 J/m² for this one", "CaGa₂As₂ ends, before relaxing and in one cell of its face, in CaGa₂As₂, CaGa₂As₂ at 2.0 Å", "Dy ends, before relaxing and in one cell of its face, in Dy, Dy at 0.5 Å, Dy at 2.7 Å", "the potential has no spin, and was given Y in place of Dy"], "other_endings": [], "bonding": "shortest distance across 2.83 Å (Dy–Ga, the film's atom first); contacts within 1.17 times their covalent radii and 0.7 Å of both atoms' shortest: Dy–Ga 11.4 per nm² at 2.83–3.45 Å, Dy–As 9.6 per nm² at 2.84–3.19 Å, Dy–Ca 3.5 per nm² at 3.29–3.54 Å", "structure": {"cell_A": [[2.296, 8.297, 0.0], [-13.774, 0.0, 0.0], [0.0, 0.0, 50.4]], "symbols": "Ca Ga Ga As As Ca Ga Ga As As Ca Ga Ga As As Ca Ga Ga As As Ca Ga Ga As As Ca Ga Ga As As Ca Ga Ga As As Ca Ga Ga As As Ca Ga Ga As As Ca Ga Ga As As Ca Ga Ga As As Ca Ga Ga As As Ca Ga Ga As As Ca Ga Ga As As Ca Ga Ga As As Ca Ga Ga As As Ca Ga Ga As As Ca Ga Ga As As Ca Ga Ga As As Ca Ga Ga As As Ca Ga Ga As As Ca Ga Ga As As Ca Ga Ga As As Ca Ga Ga As As Dy Dy Dy Dy Dy Dy Dy Dy Dy Dy Dy Dy Dy Dy Dy Dy Dy Dy Dy Dy Dy Dy Dy Dy Dy Dy Dy Dy Dy Dy Dy Dy Dy Dy Dy Dy Dy Dy Dy Dy Dy Dy Dy Dy Dy Dy Dy Dy Dy Dy", "substrate_atoms": 120, "positions_from_the_learned_potential_A": [[-3.45, 0.0, 7.6], [-12.25, 5.3, 7.85], [-6.11, 2.98, 7.86], [-1.24, 1.87, 7.39], [-3.36, 6.44, 7.38], [-4.59, 8.3, 9.38], [-2.36, 5.37, 9.41], [-2.23, 2.93, 9.42], [-4.58, 1.91, 9.49], [-0.0, 6.39, 9.47], [-1.15, 8.29, 11.49], [1.18, 5.38, 11.49], [-5.78, 2.93, 11.49], [-1.17, 1.9, 11.48], [-3.43, 6.39, 11.48], [-4.59, 8.3, 13.46], [-2.3, 5.36, 13.46], [-2.3, 2.94, 13.46], [-4.59, 1.92, 13.46], [0.0, 6.38, 13.46], [-1.15, 8.3, 15.45], [1.15, 5.36, 15.45], [-5.74, 2.94, 15.45], [-1.15, 1.92, 15.45], [-3.44, 6.38, 15.45], [-4.59, 8.3, 17.43], [-2.3, 5.36, 17.43], [-2.3, 2.94, 17.43], [-4.59, 1.92, 17.43], [0.0, 6.38, 17.43], [-1.15, 8.3, 19.42], [1.15, 5.36, 19.42], [-5.74, 2.94, 19.42], [-1.15, 1.92, 19.42], [-3.44, 6.38, 19.42], [-4.59, 8.3, 21.41], [-2.3, 5.36, 21.41], [-2.3, 2.94, 21.41], [-4.59, 1.92, 21.41], [0.0, 6.38, 21.41], [-1.15, 8.3, 23.4], [1.15, 5.36, 23.4], [-5.74, 2.94, 23.4], [-1.15, 1.92, 23.4], [-3.44, 6.38, 23.4], [-4.59, 8.3, 25.35], [-2.28, 5.37, 25.37], [-2.33, 2.96, 25.33], [-4.62, 1.95, 25.41], [0.04, 6.33, 25.42], [-3.49, 0.03, 27.37], [1.13, 5.24, 27.44], [-5.76, 3.0, 27.45], [-1.19, 1.95, 27.29], [-3.39, 6.3, 27.36], [-6.82, 0.13, 28.96], [-2.54, 5.45, 29.67], [-2.11, 2.64, 29.47], [-4.64, 2.02, 29.52], [-0.12, 6.32, 29.36], [-10.33, 0.0, 7.6], [-5.36, 5.3, 7.85], [0.77, 2.98, 7.86], [-8.13, 1.87, 7.39], [-10.24, 6.44, 7.38], [2.29, 8.3, 9.38], [-9.24, 5.37, 9.41], [-9.12, 2.93, 9.42], [-11.47, 1.91, 9.49], [-6.89, 6.39, 9.47], [-8.04, 8.29, 11.49], [-5.7, 5.38, 11.49], [-12.67, 2.93, 11.49], [-8.05, 1.9, 11.48], [-10.31, 6.39, 11.48], [-11.48, 8.3, 13.46], [-9.18, 5.36, 13.46], [-9.18, 2.94, 13.46], [-11.48, 1.92, 13.46], [-6.89, 6.38, 13.46], [-8.03, 8.3, 15.45], [-5.74, 5.36, 15.45], [-12.63, 2.94, 15.45], [-8.03, 1.92, 15.45], [-10.33, 6.38, 15.45], [-11.48, 8.3, 17.43], [-9.18, 5.36, 17.43], [-9.18, 2.94, 17.43], [-11.48, 1.92, 17.43], [-6.89, 6.38, 17.43], [-8.03, 8.3, 19.42], [-5.74, 5.36, 19.42], [-12.63, 2.94, 19.42], [-8.03, 1.92, 19.42], [-10.33, 6.38, 19.42], [-11.48, 8.3, 21.41], [-9.18, 5.36, 21.41], [-9.18, 2.94, 21.41], [-11.48, 1.92, 21.41], [-6.89, 6.38, 21.41], [-8.03, 8.3, 23.4], [-5.74, 5.36, 23.4], [-12.63, 2.94, 23.4], [-8.03, 1.92, 23.4], [-10.33, 6.38, 23.4], [-11.47, 8.29, 25.34], [-9.13, 5.35, 25.32], [-9.22, 2.95, 25.33], [-11.49, 1.91, 25.41], [-6.88, 6.41, 25.41], [-10.38, 0.06, 27.51], [-5.72, 5.45, 27.44], [-12.6, 2.77, 27.54], [-8.09, 2.02, 27.31], [-10.31, 6.27, 27.29], [2.07, 8.07, 29.01], [-9.37, 5.63, 29.49], [-8.33, 2.86, 29.72], [-11.86, 1.54, 29.72], [-6.75, 6.56, 29.49], [-1.79, 4.79, 43.02], [-3.03, 7.97, 42.57], [-3.94, 5.32, 40.38], [-7.56, 0.16, 39.92], [-2.94, 7.52, 37.55], [-3.35, 4.03, 37.1], [-5.23, 8.07, 34.71], [-2.37, 6.24, 34.34], [-3.29, 3.55, 31.92], [-4.59, 6.59, 31.7], [-5.01, 3.13, 43.02], [-6.25, 6.31, 42.57], [-7.16, 3.66, 40.38], [-8.47, 6.8, 39.92], [-6.15, 5.86, 37.55], [-6.57, 2.37, 37.1], [-8.33, 6.42, 34.74], [-5.55, 4.5, 34.41], [-6.43, 1.87, 31.94], [-7.69, 4.96, 31.67], [-8.22, 1.48, 43.02], [-9.46, 4.65, 42.57], [-10.37, 2.0, 40.38], [-11.69, 5.14, 39.92], [-9.37, 4.21, 37.55], [-9.78, 0.71, 37.1], [-11.58, 4.76, 34.7], [-8.81, 2.89, 34.33], [-9.73, 0.38, 31.47], [-10.86, 3.66, 31.35], [-9.14, 8.11, 43.02], [-12.67, 2.99, 42.57], [-13.58, 0.34, 40.38], [-1.13, 3.48, 39.92], [-12.58, 2.55, 37.55], [-10.7, 7.35, 37.1], [-1.05, 3.12, 34.79], [-11.92, 1.26, 34.36], [-10.56, 6.99, 32.17], [-0.21, 1.93, 31.71], [1.42, 6.45, 43.02], [-2.11, 1.33, 42.57], [-0.73, 6.98, 40.38], [-4.34, 1.82, 39.92], [-2.02, 0.89, 37.55], [-0.14, 5.69, 37.1], [-4.25, 1.38, 34.67], [0.87, 7.92, 34.31], [-0.06, 5.31, 32.04], [-3.47, 0.05, 31.22]], "relaxed_positions_A": [[-3.45, 0.0, 7.6], [-12.25, 5.3, 7.85], [-6.11, 2.98, 7.86], [-1.24, 1.87, 7.39], [-3.36, 6.44, 7.38], [-4.59, 8.3, 9.38], [-2.36, 5.37, 9.41], [-2.23, 2.93, 9.42], [-4.58, 1.91, 9.49], [-0.0, 6.39, 9.47], [-1.15, 8.29, 11.49], [1.18, 5.38, 11.49], [-5.78, 2.93, 11.49], [-1.17, 1.9, 11.48], [-3.43, 6.39, 11.48], [-4.59, 8.3, 13.46], [-2.3, 5.36, 13.46], [-2.3, 2.94, 13.46], [-4.59, 1.92, 13.46], [0.0, 6.38, 13.46], [-1.15, 8.3, 15.45], [1.15, 5.36, 15.45], [-5.74, 2.94, 15.45], [-1.15, 1.92, 15.45], [-3.44, 6.38, 15.45], [-4.59, 8.3, 17.43], [-2.3, 5.36, 17.43], [-2.3, 2.94, 17.43], [-4.59, 1.92, 17.43], [0.0, 6.38, 17.43], [-1.15, 8.3, 19.42], [1.15, 5.36, 19.42], [-5.74, 2.94, 19.42], [-1.15, 1.92, 19.42], [-3.44, 6.38, 19.42], [-4.59, 8.3, 21.41], [-2.3, 5.36, 21.41], [-2.3, 2.94, 21.41], [-4.59, 1.92, 21.41], [0.0, 6.38, 21.41], [-1.15, 8.3, 23.4], [1.15, 5.36, 23.4], [-5.74, 2.94, 23.4], [-1.15, 1.92, 23.4], [-3.44, 6.38, 23.4], [-4.6, 8.3, 25.36], [-2.28, 5.36, 25.36], [-2.32, 2.95, 25.34], [-4.61, 1.95, 25.4], [0.03, 6.34, 25.42], [-3.49, 0.02, 27.36], [1.13, 5.26, 27.42], [-5.72, 2.99, 27.44], [-1.18, 1.93, 27.29], [-3.39, 6.3, 27.37], [-6.82, 0.09, 28.97], [-2.52, 5.38, 29.62], [-2.08, 2.63, 29.5], [-4.64, 1.98, 29.5], [-0.12, 6.32, 29.36], [-10.33, 0.0, 7.6], [-5.36, 5.3, 7.85], [0.77, 2.98, 7.86], [-8.13, 1.87, 7.39], [-10.24, 6.44, 7.38], [2.29, 8.3, 9.38], [-9.24, 5.37, 9.41], [-9.12, 2.93, 9.42], [-11.47, 1.91, 9.49], [-6.89, 6.39, 9.47], [-8.04, 8.29, 11.49], [-5.7, 5.38, 11.49], [-12.67, 2.93, 11.49], [-8.05, 1.9, 11.48], [-10.31, 6.39, 11.48], [-11.48, 8.3, 13.46], [-9.18, 5.36, 13.46], [-9.18, 2.94, 13.46], [-11.48, 1.92, 13.46], [-6.89, 6.38, 13.46], [-8.03, 8.3, 15.45], [-5.74, 5.36, 15.45], [-12.63, 2.94, 15.45], [-8.03, 1.92, 15.45], [-10.33, 6.38, 15.45], [-11.48, 8.3, 17.43], [-9.18, 5.36, 17.43], [-9.18, 2.94, 17.43], [-11.48, 1.92, 17.43], [-6.89, 6.38, 17.43], [-8.03, 8.3, 19.42], [-5.74, 5.36, 19.42], [-12.63, 2.94, 19.42], [-8.03, 1.92, 19.42], [-10.33, 6.38, 19.42], [-11.48, 8.3, 21.41], [-9.18, 5.36, 21.41], [-9.18, 2.94, 21.41], [-11.48, 1.92, 21.41], [-6.89, 6.38, 21.41], [-8.03, 8.3, 23.4], [-5.74, 5.36, 23.4], [-12.63, 2.94, 23.4], [-8.03, 1.92, 23.4], [-10.33, 6.38, 23.4], [-11.46, 8.29, 25.35], [-9.14, 5.36, 25.34], [-9.21, 2.96, 25.35], [-11.48, 1.92, 25.42], [-6.89, 6.41, 25.42], [-10.37, 0.09, 27.5], [-5.74, 5.44, 27.45], [-12.61, 2.8, 27.53], [-8.06, 2.02, 27.33], [-10.31, 6.3, 27.33], [2.06, 8.11, 29.04], [-9.24, 5.6, 29.45], [-8.24, 2.86, 29.73], [-11.86, 1.6, 29.74], [-6.79, 6.59, 29.5], [-1.8, 4.72, 42.92], [-3.04, 7.9, 42.47], [-3.95, 5.25, 40.28], [-7.56, 0.09, 39.81], [-2.94, 7.45, 37.45], [-3.36, 3.96, 37.0], [-5.28, 8.05, 34.68], [-2.4, 6.2, 34.35], [-3.31, 3.59, 31.91], [-4.54, 6.64, 31.77], [-5.01, 3.06, 42.92], [-6.25, 6.24, 42.47], [-7.16, 3.59, 40.28], [-8.48, 6.73, 39.81], [-6.16, 5.8, 37.45], [-6.57, 2.3, 37.0], [-8.34, 6.38, 34.68], [-5.53, 4.48, 34.37], [-6.46, 1.86, 31.97], [-7.65, 4.94, 31.7], [-8.22, 1.41, 42.92], [-9.46, 4.58, 42.47], [-10.38, 1.93, 40.28], [-11.69, 5.07, 39.81], [-9.37, 4.14, 37.45], [-9.78, 0.64, 37.0], [-11.6, 4.71, 34.61], [-8.83, 2.86, 34.27], [-9.73, 0.4, 31.53], [-10.78, 3.75, 31.24], [-9.14, 8.04, 42.92], [-12.68, 2.92, 42.47], [-13.59, 0.27, 40.28], [-1.13, 3.41, 39.81], [-12.58, 2.48, 37.45], [-10.7, 7.28, 37.0], [-1.09, 3.08, 34.75], [-11.94, 1.2, 34.38], [-10.56, 6.96, 32.18], [-0.17, 1.92, 31.81], [1.42, 6.38, 42.92], [-2.12, 1.26, 42.47], [-0.73, 6.91, 40.28], [-4.35, 1.75, 39.81], [-2.02, 0.82, 37.45], [-0.14, 5.62, 37.0], [-4.24, 1.34, 34.61], [0.89, 7.9, 34.28], [-0.05, 5.33, 32.02], [-3.4, 0.09, 31.22]], "largest_force_eV_per_A": 0.048}, "notes_on_the_results": {"warnings": ["The Fermi level has reached r²SCAN's own valence band, whose carriers hold it back, so the barriers are less sure. The edges are read just behind the relaxed atoms.", "A negative barrier's size isn't reliable, since the edges were corrected after the charge had settled, and the k-mesh misses the band's extremum. It means that there is little or no barrier, and that the other is about the gap.", "The crystals have begun to react or mix, and the values include that. These atoms have lost at least half of their shortest bonds to their own crystal, and are bonded to the other: 1 As of CaGa₂As₂ (from Ga to Dy)."]}, "run_times": ["structure search with the learned potential PET-MAD and D3 (170 atoms): 378 s on 16 vCPUs (AMD EPYC).", "r²SCAN+rVV10 potentials and edges of a bulk crystal in our DFT code (5 atoms): 6 s on 16 vCPUs (AMD EPYC).", "HSE06 band edges of a bulk crystal in our DFT code (5 atoms): 18 s on 16 vCPUs (AMD EPYC).", "r²SCAN+rVV10 relaxation of a slab in our DFT code, 3 runs (50 to 170 atoms): 128 to 697 s each on 16 vCPUs (AMD EPYC, Intel Xeon).", "r²SCAN+rVV10 single point of a slab in our DFT code (170 atoms): 396 s on 60 vCPUs (AMD EPYC).", "r²SCAN+rVV10 single point of a slab in our DFT code, 2 runs (50 to 120 atoms): 111 to 284 s each on 16 vCPUs (AMD EPYC)."]}